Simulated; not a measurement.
{"material": "P-4m2 Ga₂AsP(001) [zincblende (100)] on I4/mcm SrS₂(112)", "family": "junctions of semiconductors and insulators", "design": {"substrate": "SrS2", "film": "Ga2AsP", "fit": 1}, "method": "One abrupt interface between two stoichiometric slabs in vacuum, at 0 K, with the film strained to the substrate. Indices are on the axes of each space group's standard setting. Each crystal was relaxed beforehand in r²SCAN+rVV10 in VASP. The learned potential PET-MAD ranked its faces and endings, and with D3 chose the arrangement, and but for magnetic metals and some other magnets set the film's thinning and inner displacements and each slab's far face, which DFT holds as they are. r²SCAN+rVV10 in our DFT code (PAW, 480 eV, dipole correction) relaxed up to 6 Å on each side of the interface, and the same atoms of each slab alone, for up to three pairs of endings. The values are those of the pair with the highest work of separation less the cost of its two cuts, which is the potential's less what the bare slabs gain in DFT. Band edges are those of the unstrained bulk crystals in HSE06, plus any spin–orbit shift from r²SCAN in VASP, lined up by the atoms' potentials in each slab's middle, and followed to the interface along any field there.", "check_against_measurements": {"summary": "The valence offsets were compared with published measurements on 103 pairs, whatever face was measured, and the conduction offsets on 40, many of them derived from measured gaps. They were 0.91 and 0.93 eV off (root mean square). Half of the valence offsets were within 0.38 eV, but 19 missed by over 1 eV, and the worst by 3.9 eV. Sorted afterwards, those with a face that is said to be made neutral by a partly filled plane, or with a warning of a field, did no better than predicting no change, and those with a gap of over 6 eV were about 1.2 eV off. The work and the dipole are unchecked. About a fifth of the library was added after this comparison: most of its magnets, ordered alloys and semimetals, every crystal of over 24 atoms, and those with Pr, Nd or a noble gas.", "properties": {"valence offset": {"bar": "missed, with a mean error in a change of 0.92 eV, against a bar of 0.35 and 1.76 for predicting no change", "least_change_taken_as_resolved": "0.95 eV"}, "conduction offset": {"bar": "missed, with a mean error in a change of 0.70 eV, against a bar of 0.35 and 1.42 for predicting no change", "least_change_taken_as_resolved": "0.95 eV"}}}, "warnings": ["Under this face, Ga₂AsP's ordered cell has planes with unlike shares of As and P, where a random alloy's are alike. So its bare levels and the values belong to this ordering and ending, and needn't be the alloy's.", "Ga₂AsP is a small ordered cell, which stands for a crystal whose mixed atoms are usually disordered. Its gap and band edges may differ from a random one's by a few tenths of an eV.", "Nothing tests how far the two crystals would react in time, or whether this interface could be grown. Other faces, endings or oxygen contents can give very different values."], "caution": "Some of these results are doubtful; see the notes after them.", "substrate": {"formula": "SrS2", "space_group": "I4/mcm", "lattice_lengths_A": [6.103, 6.103, 7.635], "face": "(112)", "cells_in_the_ending": 1, "outer_planes_before_relaxing": "S, Sr₂S₂ at 0.7 Å, S at 1.4 Å, S at 2.9 Å", "on_the_relaxed_bare_face": "each element's outermost atom lies at a depth of 0.0 Å for S and 0.8 Å for Sr", "hse06_gap_eV": 2.38, "r2scan_rvv10_gap_without_spin_orbit_coupling_eV": 1.68, "spin_orbit_coupling_included": true, "bare_ionisation_energy_eV": 4.36, "bare_electron_affinity_eV": 1.98}, "film": {"formula": "Ga2AsP", "space_group": "P-4m2", "lattice_lengths_A": [3.912, 3.912, 5.561], "face": "(001)", "cells_in_the_ending": 2, "outer_planes_before_relaxing": "Ga, P₂ at 1.3 Å, Ga₂ at 2.7 Å", "on_the_relaxed_bare_face": "each element's outermost atom lies at a depth of 0.0 Å for Ga, 0.1 Å for P and 2.9 Å for As", "note": "The lattice lengths are the unstrained crystal's, and the bare levels the strained film's.", "hse06_gap_eV": 1.76, "r2scan_rvv10_gap_without_spin_orbit_coupling_eV": 1.45, "spin_orbit_coupling_included": true, "bare_ionisation_energy_eV": 5.28, "bare_electron_affinity_eV": 3.52}, "fit": "6 cells of Ga₂AsP(001) on 2 of SrS₂(112), with [1-10] along [11-1], in 99.5 Å² and 180 atoms; the film is strained by +4.1% and +4.0% in the plane and −3.6% along its normal", "values": {"valence_offset_eV": 0.44, "conduction_offset_eV": -0.17, "work_of_separation_J_per_m2": 0.95, "shortest_distance_across_A": 2.29, "interface_dipole_eV": 1.36, "alignment": "straddling (type I), with the lower conduction edge in Ga₂AsP and the higher valence edge in Ga₂AsP"}, "standard_errors": {}, "definitions": {"valence_offset_eV": "The film's valence edge less the substrate's.", "conduction_offset_eV": "The film's conduction edge less the substrate's.", "work_of_separation_J_per_m2": "The energy to part the interface into two relaxed slabs, with the film still strained.", "shortest_distance_across_A": "The shortest distance between an atom of the substrate and one of the film.", "interface_dipole_eV": "How far joining raises the film's levels against the substrate's, from where a common vacuum level puts them."}, "search": ["the learned potential PET-MAD, with D3's dispersion, relaxed 32 placings of 2 pairs of endings, and has a work of separation of 0.93 J/m² for this one", "SrS₂ ends, before relaxing and in one cell of its face, in S, Sr₂S₂ at 0.7 Å, S at 1.4 Å, S at 2.9 Å", "Ga₂AsP(001) is made neutral by a partly filled outer plane, and ends, before relaxing and in 2 cells of its face, in Ga, P₂ at 1.3 Å, Ga₂ at 2.7 Å", "Ga₂AsP's indices are on its ordered cell's axes, and its (001) is the (100) face of its parent zincblende"], "other_endings": ["in the same DFT with Ga₂AsP ending in Ga, As₂ at 1.4 Å, Ga₂ at 2.9 Å, which ranks 0.04 J/m² behind: valence offset +0.52 eV, conduction offset −0.10 eV, dipole +1.26 eV and work of separation 0.90 J/m², with a bare ionisation energy of 5.10 eV for Ga₂AsP and Ga–S nearest across (its joined cell's furthest atom, of Ga, moved 0.88 Å)"], "bonding": "shortest distance across 2.29 Å (Ga–S, the film's atom first); contacts within 1.17 times their covalent radii and 0.7 Å of both atoms' shortest: Ga–S 4.0 per nm² at 2.29–2.57 Å, P–Sr 6.0 per nm² at 3.12–3.42 Å", "structure": {"cell_A": [[5.762, 0.0, 0.0], [0.0, 17.261, 0.0], [0.0, 0.0, 53.76]], "symbols": "S Sr Sr S S S S Sr Sr S S S S Sr Sr S S S S Sr Sr S S S S Sr Sr S S S S Sr Sr S S S S Sr Sr S S S S Sr Sr S S S S Sr Sr S S S S Sr Sr S S S S Sr Sr S S S S Sr Sr S S S S Sr Sr S S S S Sr Sr S S S Ga As As Ga Ga P P Ga Ga As As Ga Ga P P Ga Ga As As Ga Ga P P Ga Ga As As Ga Ga P P Ga Ga As As Ga Ga P P Ga Ga As As Ga Ga P P Ga Ga As As Ga Ga P P Ga Ga As As Ga Ga P P Ga Ga As As Ga Ga P P Ga Ga As As Ga Ga P P Ga Ga As As Ga Ga P P Ga Ga As As Ga Ga P P Ga", "substrate_atoms": 84, "positions_from_the_learned_potential_A": [[4.64, 6.47, 6.96], [0.78, 17.23, 7.78], [0.79, 4.35, 7.78], [3.7, 1.1, 7.69], [3.71, 3.22, 7.69], [3.04, 6.48, 8.33], [1.26, 2.16, 9.86], [3.38, 4.31, 10.54], [3.39, 0.01, 10.54], [0.51, 5.42, 10.57], [0.52, 7.53, 10.57], [5.45, 2.16, 11.27], [3.81, 6.47, 12.72], [0.14, 0.0, 13.42], [0.14, 4.32, 13.42], [3.02, 1.11, 13.42], [3.02, 3.21, 13.42], [2.23, 6.47, 14.11], [0.58, 2.16, 15.58], [2.67, 4.32, 16.28], [2.67, 0.0, 16.28], [5.55, 5.42, 16.28], [5.55, 7.52, 16.28], [4.76, 2.16, 16.97], [3.11, 6.47, 18.44], [5.2, 0.0, 19.14], [5.2, 4.32, 19.14], [2.32, 1.11, 19.14], [2.32, 3.21, 19.14], [1.53, 6.47, 19.83], [5.65, 2.15, 21.3], [2.0, 4.29, 21.95], [1.99, 17.26, 21.91], [4.9, 5.43, 22.02], [4.93, 7.54, 22.02], [4.08, 2.16, 22.7], [2.59, 6.37, 23.98], [4.42, 0.06, 24.87], [4.5, 4.17, 25.0], [1.6, 1.07, 24.67], [1.58, 3.14, 24.78], [0.87, 6.5, 25.16], [4.64, 15.1, 6.96], [0.78, 8.6, 7.78], [0.79, 12.98, 7.78], [3.7, 9.73, 7.69], [3.71, 11.85, 7.69], [3.04, 15.11, 8.33], [1.26, 10.79, 9.86], [3.38, 12.94, 10.54], [3.39, 8.64, 10.54], [0.51, 14.05, 10.57], [0.52, 16.16, 10.57], [5.45, 10.79, 11.27], [3.81, 15.1, 12.72], [0.14, 8.63, 13.42], [0.14, 12.95, 13.42], [3.02, 9.74, 13.42], [3.02, 11.84, 13.42], [2.23, 15.1, 14.11], [0.58, 10.79, 15.58], [2.67, 12.95, 16.28], [2.67, 8.63, 16.28], [5.55, 14.05, 16.28], [5.55, 16.16, 16.28], [4.76, 10.79, 16.97], [3.11, 15.1, 18.44], [5.2, 8.63, 19.14], [5.2, 12.95, 19.14], [2.32, 9.74, 19.14], [2.32, 11.84, 19.14], [1.53, 15.1, 19.83], [5.6, 10.81, 21.38], [1.95, 12.95, 21.97], [2.02, 8.64, 21.97], [4.82, 14.08, 22.07], [4.85, 16.19, 22.02], [4.05, 10.85, 22.82], [2.29, 15.16, 24.11], [4.35, 8.66, 25.11], [4.42, 13.13, 24.99], [1.38, 9.68, 24.76], [1.52, 11.78, 24.82], [0.67, 15.29, 25.43], [4.29, 14.55, 46.8], [2.67, 1.42, 46.72], [0.15, 16.17, 46.72], [1.41, 14.54, 45.24], [4.28, 0.16, 45.24], [5.73, 1.6, 43.92], [2.85, 15.98, 43.91], [1.41, 0.16, 42.63], [4.29, 14.55, 42.63], [2.85, 1.6, 41.24], [5.73, 15.99, 41.24], [1.41, 14.55, 39.85], [4.29, 0.16, 39.85], [5.73, 1.6, 38.56], [2.85, 15.99, 38.56], [1.41, 0.16, 37.27], [4.29, 14.55, 37.27], [2.85, 1.6, 35.88], [5.73, 15.99, 35.88], [1.41, 14.55, 34.49], [4.29, 0.16, 34.49], [5.73, 1.6, 33.2], [2.85, 15.99, 33.2], [1.42, 0.17, 31.88], [4.31, 14.56, 31.88], [2.84, 1.6, 30.47], [5.75, 16.0, 30.49], [1.47, 14.59, 29.07], [4.3, 0.17, 29.09], [5.6, 1.58, 27.65], [3.06, 15.92, 27.71], [1.38, 0.01, 26.9], [4.29, 8.79, 46.8], [2.67, 12.92, 46.72], [0.15, 10.42, 46.72], [1.41, 8.79, 45.24], [4.28, 11.67, 45.24], [5.73, 13.11, 43.92], [2.85, 10.23, 43.91], [1.41, 11.67, 42.63], [4.29, 8.79, 42.63], [2.85, 13.11, 41.24], [5.73, 10.23, 41.24], [1.41, 8.79, 39.85], [4.29, 11.67, 39.85], [5.73, 13.11, 38.56], [2.85, 10.23, 38.56], [1.41, 11.67, 37.27], [4.29, 8.79, 37.27], [2.85, 13.11, 35.88], [5.73, 10.23, 35.88], [1.41, 8.79, 34.49], [4.29, 11.67, 34.49], [5.73, 13.11, 33.2], [2.85, 10.23, 33.2], [1.42, 11.7, 31.92], [4.29, 8.79, 31.93], [2.85, 13.14, 30.53], [5.75, 10.23, 30.59], [1.41, 8.83, 29.17], [4.3, 11.64, 29.24], [5.61, 13.12, 27.89], [3.01, 10.15, 27.83], [1.44, 11.67, 27.21], [4.29, 3.04, 46.8], [2.67, 7.17, 46.72], [0.15, 4.67, 46.72], [1.41, 3.04, 45.24], [4.28, 5.92, 45.24], [5.73, 7.36, 43.92], [2.85, 4.48, 43.91], [1.41, 5.92, 42.63], [4.29, 3.04, 42.63], [2.85, 7.36, 41.24], [5.73, 4.48, 41.24], [1.41, 3.04, 39.85], [4.29, 5.92, 39.85], [5.73, 7.36, 38.56], [2.85, 4.48, 38.56], [1.41, 5.92, 37.27], [4.29, 3.04, 37.27], [2.85, 7.36, 35.88], [5.73, 4.48, 35.88], [1.41, 3.04, 34.49], [4.29, 5.92, 34.49], [5.73, 7.36, 33.2], [2.85, 4.48, 33.2], [1.38, 5.89, 31.9], [4.27, 3.02, 31.88], [2.81, 7.38, 30.6], [5.74, 4.42, 30.5], [1.39, 2.99, 29.0], [4.24, 5.92, 29.27], [5.5, 7.49, 27.98], [2.95, 4.51, 27.81], [1.36, 6.05, 27.34]], "relaxed_positions_A": [[4.64, 6.47, 6.96], [0.78, 17.23, 7.78], [0.79, 4.35, 7.78], [3.7, 1.1, 7.69], [3.71, 3.22, 7.69], [3.04, 6.48, 8.33], [1.26, 2.16, 9.86], [3.38, 4.31, 10.54], [3.39, 0.01, 10.54], [0.51, 5.42, 10.57], [0.52, 7.53, 10.57], [5.45, 2.16, 11.27], [3.81, 6.47, 12.72], [0.14, 0.0, 13.42], [0.14, 4.32, 13.42], [3.02, 1.11, 13.42], [3.02, 3.21, 13.42], [2.23, 6.47, 14.11], [0.58, 2.16, 15.58], [2.67, 4.32, 16.28], [2.67, 0.0, 16.28], [5.55, 5.42, 16.28], [5.55, 7.52, 16.28], [4.76, 2.16, 16.97], [3.11, 6.47, 18.44], [5.2, 0.0, 19.14], [5.2, 4.32, 19.14], [2.32, 1.11, 19.14], [2.32, 3.21, 19.14], [1.53, 6.47, 19.83], [5.65, 2.15, 21.29], [2.01, 4.29, 21.97], [1.99, 17.26, 21.92], [4.91, 5.42, 22.0], [4.92, 7.54, 22.0], [4.08, 2.16, 22.7], [2.61, 6.38, 23.97], [4.42, 0.05, 24.89], [4.52, 4.16, 25.02], [1.6, 1.08, 24.67], [1.59, 3.16, 24.78], [0.89, 6.54, 25.16], [4.64, 15.1, 6.96], [0.78, 8.6, 7.78], [0.79, 12.98, 7.78], [3.7, 9.73, 7.69], [3.71, 11.85, 7.69], [3.04, 15.11, 8.33], [1.26, 10.79, 9.86], [3.38, 12.94, 10.54], [3.39, 8.64, 10.54], [0.51, 14.05, 10.57], [0.52, 16.16, 10.57], [5.45, 10.79, 11.27], [3.81, 15.1, 12.72], [0.14, 8.63, 13.42], [0.14, 12.95, 13.42], [3.02, 9.74, 13.42], [3.02, 11.84, 13.42], [2.23, 15.1, 14.11], [0.58, 10.79, 15.58], [2.67, 12.95, 16.28], [2.67, 8.63, 16.28], [5.55, 14.05, 16.28], [5.55, 16.16, 16.28], [4.76, 10.79, 16.97], [3.11, 15.1, 18.44], [5.2, 8.63, 19.14], [5.2, 12.95, 19.14], [2.32, 9.74, 19.14], [2.32, 11.84, 19.14], [1.53, 15.1, 19.83], [5.59, 10.8, 21.37], [1.95, 12.95, 21.98], [2.02, 8.63, 22.0], [4.82, 14.07, 22.04], [4.85, 16.18, 22.0], [4.04, 10.85, 22.81], [2.3, 15.16, 24.09], [4.33, 8.66, 25.16], [4.44, 13.12, 24.98], [1.36, 9.7, 24.78], [1.53, 11.8, 24.8], [0.68, 15.28, 25.43], [4.29, 14.55, 46.8], [2.66, 1.42, 46.72], [0.14, 16.17, 46.72], [1.4, 14.54, 45.25], [4.28, 0.16, 45.24], [5.72, 1.6, 43.92], [2.84, 15.98, 43.92], [1.4, 0.16, 42.63], [4.28, 14.55, 42.63], [2.84, 1.6, 41.24], [5.73, 15.98, 41.24], [1.4, 14.55, 39.86], [4.28, 0.16, 39.86], [5.73, 1.6, 38.56], [2.84, 15.98, 38.56], [1.4, 0.16, 37.27], [4.28, 14.55, 37.27], [2.84, 1.6, 35.88], [5.73, 15.98, 35.88], [1.4, 14.55, 34.49], [4.28, 0.16, 34.49], [5.73, 1.6, 33.2], [2.84, 15.98, 33.2], [1.41, 0.17, 31.89], [4.31, 14.56, 31.9], [2.84, 1.6, 30.47], [5.75, 15.99, 30.49], [1.47, 14.59, 29.07], [4.3, 0.16, 29.1], [5.6, 1.58, 27.64], [3.06, 15.93, 27.71], [1.38, 0.01, 26.9], [4.29, 8.79, 46.8], [2.66, 12.92, 46.72], [0.14, 10.42, 46.72], [1.4, 8.79, 45.25], [4.28, 11.67, 45.24], [5.72, 13.11, 43.92], [2.84, 10.23, 43.92], [1.4, 11.67, 42.63], [4.28, 8.79, 42.63], [2.84, 13.11, 41.24], [5.73, 10.23, 41.24], [1.4, 8.79, 39.86], [4.28, 11.67, 39.86], [5.73, 13.11, 38.56], [2.84, 10.23, 38.56], [1.4, 11.67, 37.27], [4.28, 8.79, 37.27], [2.84, 13.11, 35.88], [5.73, 10.23, 35.88], [1.4, 8.79, 34.49], [4.28, 11.67, 34.49], [5.73, 13.11, 33.2], [2.84, 10.23, 33.2], [1.42, 11.69, 31.93], [4.29, 8.79, 31.94], [2.84, 13.13, 30.53], [5.75, 10.23, 30.59], [1.41, 8.82, 29.17], [4.29, 11.64, 29.24], [5.6, 13.11, 27.87], [3.01, 10.15, 27.82], [1.45, 11.67, 27.22], [4.29, 3.04, 46.8], [2.66, 7.17, 46.72], [0.14, 4.66, 46.72], [1.4, 3.04, 45.25], [4.28, 5.91, 45.24], [5.72, 7.35, 43.92], [2.84, 4.47, 43.92], [1.4, 5.92, 42.63], [4.28, 3.04, 42.63], [2.84, 7.35, 41.24], [5.73, 4.48, 41.24], [1.4, 3.04, 39.86], [4.28, 5.92, 39.86], [5.73, 7.35, 38.56], [2.84, 4.48, 38.56], [1.4, 5.92, 37.27], [4.28, 3.04, 37.27], [2.84, 7.35, 35.88], [5.73, 4.48, 35.88], [1.4, 3.04, 34.49], [4.28, 5.92, 34.49], [5.73, 7.35, 33.2], [2.84, 4.48, 33.2], [1.38, 5.89, 31.92], [4.27, 3.02, 31.89], [2.8, 7.37, 30.6], [5.74, 4.42, 30.5], [1.39, 3.0, 29.0], [4.24, 5.92, 29.28], [5.5, 7.48, 27.97], [2.96, 4.51, 27.8], [1.36, 6.04, 27.34]], "largest_force_eV_per_A": 0.057}, "notes_on_the_results": {"known_limit": "Our DFT code often warns that a k-mesh, which is shifted off Γ, lacks the crystal's symmetry. For 107 bulk crystals with that warning, the HSE06 gaps were within 0.1 eV of VASP's. Its effect on the slabs is untested. ", "warnings": ["Ga₂AsP's bare levels, and so the dipole, are those of its partly filled plane, and may be far from a real surface's. So may the line-up, where the crystals hardly bond."]}, "run_times": ["structure search with the learned potential PET-MAD and D3 (180 atoms): 369 s on 16 vCPUs (AMD EPYC).", "r²SCAN+rVV10 potentials and edges of a bulk crystal in our DFT code, 2 runs (4 to 6 atoms): 5 to 7 s each on 16 vCPUs (AMD EPYC, Intel Xeon).", "HSE06 band edges of a bulk crystal in our DFT code, 2 runs (4 to 6 atoms): 6 to 10 s each on 16 vCPUs (AMD EPYC).", "r²SCAN+rVV10 relaxation of a slab in our DFT code, 5 runs (84 to 180 atoms): 149 to 778 s each on 16 vCPUs (AMD EPYC, Intel Xeon).", "r²SCAN+rVV10 single point of a slab in our DFT code, 5 runs (84 to 180 atoms): 84 to 336 s each on 16 vCPUs (AMD EPYC, Intel Xeon)."]}